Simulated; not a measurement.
{"series": "Adsorption of SiCl4 on bare Al₂O₃", "what_changes": "its form and face", "about": "These values are gathered from the members' own records, and the series may have further members that aren't given here. A pair of members is compared in the methods that have both. The methods disagree on it if two put it in opposite orders, each by more than any stated margin, and it's otherwise too close to tell if one is within that margin. Signs are counted likewise. A percentage is null where the mean size is within the margin. Agreement between methods doesn't show that they're right.", "quantities": [{"quantity": "adsorption energy, in eV", "methods_and_checks": ["Plane-wave PAW DFT, with one adsorbate in a periodic slab's cell. A learned potential proposed the poses, r²SCAN+rVV10 relaxed the best, and the other functionals took its lowest structure, which they relaxed again on metals and left as it was elsewhere, so another form may be lower in them. Each value is for the lowest structure found in which the adsorbate stays whole, counted from the clean slab and the free adsorbate, and is negative for binding. A member that reacted in every start, or in effect in its lowest structure, is missing. Reactions weren't searched for and no barrier was calculated, so a member with no remark on a lower product may be only metastable too. Members can also differ in their cell, as each one's coverage shows, and unlike surfaces in their slab's thickness and in how fully they're ended."], "members": [{"member": "bare α-Al₂O₃(0001)", "note": "0.7 per nm²; Cl bonded to the surface's Al at 2.48 Å; the search also met a lower product of a reaction, at -2.23 eV in r²SCAN+rVV10; its class is unchecked against measurements", "r²SCAN+rVV10": -0.71, "rev-vdW-DF2": -0.61, "RPBE-D3": -0.64, "HSE06-D3": -0.9, "ωB97M-V": -0.74}, {"member": "bare α-Al₂O₃(1-102)", "note": "0.8 per nm²; Si bonded to the surface's O at 1.66 Å, with 1 Al–O bond of the slab opened; its class is unchecked against measurements", "r²SCAN+rVV10": -1.97, "rev-vdW-DF2": -1.75, "RPBE-D3": -1.68, "HSE06-D3": -2.24, "ωB97M-V": -2.08}, {"member": "bare amorphous Al₂O₃", "note": "0.9 per nm²; Cl partly bonded to the surface's Al at 2.75 Å; the search also met a lower product of a reaction, at -3.03 eV in r²SCAN+rVV10; its class is unchecked against measurements. ", "r²SCAN+rVV10": -0.65, "rev-vdW-DF2": -0.56, "RPBE-D3": -0.53, "HSE06-D3": -0.8, "ωB97M-V": -0.71}], "agreement": {"margin": 0.05, "all methods": {"on_each_member's_sign": {"agree": 3, "disagree": 0}, "on_each_pair's_order": {"agree": 2, "disagree": 0, "too_close_to_tell": 1}}, "rev-vdW-DF2 against r²SCAN+rVV10": {"on_each_member's_sign": {"agree": 3, "disagree": 0}, "on_each_pair's_order": {"agree": 2, "disagree": 0, "too_close_to_tell": 1}, "mean_difference": 0.137, "mean_absolute_difference_as_percent_of_the_mean_size": 12.3, "mean_absolute_difference_in_changes_between_members_as_percent_of_their_mean_size": 9.8}, "RPBE-D3 against r²SCAN+rVV10": {"on_each_member's_sign": {"agree": 3, "disagree": 0}, "on_each_pair's_order": {"agree": 3, "disagree": 0}, "mean_difference": 0.16, "mean_absolute_difference_as_percent_of_the_mean_size": 14.4, "mean_absolute_difference_in_changes_between_members_as_percent_of_their_mean_size": 16.7}, "HSE06-D3 against r²SCAN+rVV10": {"on_each_member's_sign": {"agree": 3, "disagree": 0}, "on_each_pair's_order": {"agree": 3, "disagree": 0}, "mean_difference": -0.203, "mean_absolute_difference_as_percent_of_the_mean_size": 18.3, "mean_absolute_difference_in_changes_between_members_as_percent_of_their_mean_size": 9.1}, "ωB97M-V against r²SCAN+rVV10": {"on_each_member's_sign": {"agree": 3, "disagree": 0}, "on_each_pair's_order": {"agree": 2, "disagree": 0, "too_close_to_tell": 1}, "mean_difference": -0.0667, "mean_absolute_difference_as_percent_of_the_mean_size": 6.0, "mean_absolute_difference_in_changes_between_members_as_percent_of_their_mean_size": 6.1}}}]}